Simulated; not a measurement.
{"series": "Paramagnetic interstitials in zinc-blende GaAs, at the charge +1", "what_changes": "what is there (a small v is a vacancy)", "about": "These values are gathered from the members' own records, and the series may have further members that aren't given here. A pair of members is compared in the methods that have both. The methods disagree on it if two put it in opposite orders, each by more than any stated margin, and it's otherwise too close to tell if one is within that margin. Signs are counted likewise. A percentage is null where the mean size is within the margin. Agreement between methods doesn't show that they're right.", "quantities": [{"quantity": "the principal hyperfine coupling of ⁷⁵As, for the shell and along the axis where it's largest in HSE06, in MHz", "methods_and_checks": ["These are calculated by DFT in VASP, in HSE06, a dielectric-dependent PBE0, r²SCAN and PBEsol, all at HSE06's static structure, with no spin–orbit coupling. Even in the hybrids, a small isotropic part can be off by tens of per cent or more for that reason, as each record's tests on radicals show. Each cell has one k-point. For the same spin density a coupling goes as 1/S. Against measured couplings, HSE06's median error in size was 7% for nuclei other than transition-metal guests' own, which passed our check, and 39% for those, which missed it: d³ and d⁵ ions were too small, and the d⁷ and d⁸ ions of Co, Ni and Cu too large."], "members": [{"member": "C_i, S = 1/2", "HSE06": 57.5, "DD-PBE0": 58.9, "r²SCAN": 61.0, "PBEsol": 63.8}, {"member": "Co_i, S = 1", "HSE06": 40.1, "DD-PBE0": 45.8, "r²SCAN": 44.5, "PBEsol": 50.4}, {"member": "Fe_i, S = 3/2", "HSE06": 32.6, "DD-PBE0": 34.5, "r²SCAN": 36.1, "PBEsol": 36.4}, {"member": "Ir_i, S = 1", "note": "another state is close; its own record has a further note; the PAW file's error in its metal's a is large", "HSE06": 89.5, "DD-PBE0": 80.7, "r²SCAN": 91.1, "PBEsol": 75.6}, {"member": "Mo_i, S = 1/2", "HSE06": 70.2, "DD-PBE0": 72.9, "r²SCAN": 74.3, "PBEsol": 78.5}, {"member": "Pt_i, S = 1/2", "note": "the PAW file's error in its metal's a is large", "HSE06": 345.0, "DD-PBE0": 267.0, "r²SCAN": 330.0, "PBEsol": 226.0}, {"member": "Rh_i, S = 1", "HSE06": 87.3, "DD-PBE0": 85.5, "r²SCAN": 89.0, "PBEsol": 84.5}, {"member": "Ru_i, S = 1/2", "HSE06": 202.0, "DD-PBE0": 204.0, "r²SCAN": 210.0, "PBEsol": 208.0}, {"member": "Ta_i, S = 1", "note": "the PAW file's error in its metal's a is large", "HSE06": 32.0, "DD-PBE0": 29.4, "r²SCAN": 43.9, "PBEsol": 28.7}, {"member": "Ti_i, S = 3/2", "note": "the PAW file's error in its metal's a is large", "HSE06": 13.9, "DD-PBE0": 14.1, "r²SCAN": 24.0, "PBEsol": 14.3}, {"member": "W_i, S = 1/2", "note": "the PAW file's error in its metal's a is large", "HSE06": 89.1, "DD-PBE0": 92.0, "r²SCAN": 93.2, "PBEsol": 98.5}], "agreement": {"margin": 1.0, "all methods": {"on_each_member's_sign": {"agree": 11, "disagree": 0}, "on_each_pair's_order": {"agree": 50, "disagree": 3, "too_close_to_tell": 2}}, "DD-PBE0 against HSE06": {"on_each_member's_sign": {"agree": 11, "disagree": 0}, "on_each_pair's_order": {"agree": 52, "disagree": 1, "too_close_to_tell": 2}, "mean_difference": -6.76, "mean_absolute_difference_as_percent_of_the_mean_size": 10.2, "mean_absolute_difference_in_changes_between_members_as_percent_of_their_mean_size": 18.6}, "r²SCAN against HSE06": {"on_each_member's_sign": {"agree": 11, "disagree": 0}, "on_each_pair's_order": {"agree": 52, "disagree": 0, "too_close_to_tell": 3}, "mean_difference": 3.45, "mean_absolute_difference_as_percent_of_the_mean_size": 6.4, "mean_absolute_difference_in_changes_between_members_as_percent_of_their_mean_size": 7.2}, "PBEsol against HSE06": {"on_each_member's_sign": {"agree": 11, "disagree": 0}, "on_each_pair's_order": {"agree": 51, "disagree": 2, "too_close_to_tell": 2}, "mean_difference": -8.59, "mean_absolute_difference_as_percent_of_the_mean_size": 17.3, "mean_absolute_difference_in_changes_between_members_as_percent_of_their_mean_size": 30.3}}}, {"quantity": "the principal hyperfine coupling of ⁶⁹Ga, for the shell and along the axis where it's largest in HSE06, in MHz", "methods_and_checks": ["These are calculated by DFT in VASP, in HSE06, a dielectric-dependent PBE0, r²SCAN and PBEsol, all at HSE06's static structure, with no spin–orbit coupling. Even in the hybrids, a small isotropic part can be off by tens of per cent or more for that reason, as each record's tests on radicals show. Each cell has one k-point. For the same spin density a coupling goes as 1/S. Against measured couplings, HSE06's median error in size was 7% for nuclei other than transition-metal guests' own, which passed our check, and 39% for those, which missed it: d³ and d⁵ ions were too small, and the d⁷ and d⁸ ions of Co, Ni and Cu too large."], "members": [{"member": "C_i, S = 1/2", "HSE06": 133.0, "DD-PBE0": 135.0, "r²SCAN": 139.0, "PBEsol": 138.0}, {"member": "Co_i, S = 1", "HSE06": 11.7, "DD-PBE0": 13.4, "r²SCAN": 13.2, "PBEsol": 14.3}, {"member": "Fe_i, S = 3/2", "HSE06": -20.9, "DD-PBE0": -19.5, "r²SCAN": -19.2, "PBEsol": -17.3}, {"member": "Ir_i, S = 1", "note": "another state is close; its own record has a further note; the PAW file's error in its metal's a is large", "HSE06": -66.5, "DD-PBE0": -47.6, "r²SCAN": -41.3, "PBEsol": -34.7}, {"member": "Mo_i, S = 1/2", "HSE06": -117.0, "DD-PBE0": -91.1, "r²SCAN": -116.0, "PBEsol": -64.7}, {"member": "Pt_i, S = 1/2", "note": "the PAW file's error in its metal's a is large", "HSE06": 58.6, "DD-PBE0": 64.3, "r²SCAN": 72.0}, {"member": "Rh_i, S = 1", "HSE06": 27.9, "DD-PBE0": 29.6, "r²SCAN": 29.6, "PBEsol": 31.5}, {"member": "Ru_i, S = 1/2", "HSE06": 73.6, "DD-PBE0": 82.1, "r²SCAN": 83.1, "PBEsol": 89.3}, {"member": "Ta_i, S = 1", "note": "the PAW file's error in its metal's a is large", "HSE06": -129.0, "DD-PBE0": -103.0, "r²SCAN": -119.0, "PBEsol": -85.2}, {"member": "Ti_i, S = 3/2", "note": "the PAW file's error in its metal's a is large", "HSE06": 8.5, "DD-PBE0": 11.4, "r²SCAN": 11.0, "PBEsol": 13.7}, {"member": "W_i, S = 1/2", "note": "the PAW file's error in its metal's a is large", "HSE06": -124.0, "DD-PBE0": -95.4, "r²SCAN": -125.0, "PBEsol": -67.6}]}]}